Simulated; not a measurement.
{"formula": "P2Se2O9", "space_group": "Cc", "property": "surface energy and band edges", "of": {"face": "(0 0 1)", "terminations": ["half a plane of O, with Se at 1.09 Å beneath it as cut", "half a plane of O, with 2 O at 0.30 Å beneath it as cut"]}, "method": {"name": "r²SCAN on a slab", "program": "dft"}, "notes": ["The cut leaves half of one plane on each side, and a face that ends in a whole plane can have very different values.", "The cut breaks 4.4 Se–O (1.88 to 2.28 Å) and 1.5 P–O (1.57 Å) bonds per nm², for the two new faces together.", "The slab's two sides differ, so its energy and stress are their means, and any pair of numbers is in the order of the terminations.", "The slab is bare and stoichiometric. A learned potential (PET-OMat) chose its cut.", "The remaining notes are on the crystal's structure and ground state.", "The gap in r²SCAN is typically 20 to 30% too narrow, by our tests."], "caution": "Some of these results are doubtful; see the notes after them.", "values": {"mean_surface_energy_J_per_m2": null, "ionisation_energy_eV": null, "electron_affinity_eV": null}, "structure": {"cell": {"a": 5.175, "b": 13.237, "c": 9.312, "beta": 103.19}, "sites": [["P", "4a", 0, 0.0973, 0], ["P", "4a", 0.066, 0.1876, 0.5842], ["Se", "4a", 0.0278, 0.4627, 0.0449], ["Se", "4a", 0.2495, 0.1985, 0.2936], ["O", "4a", 0.01, 0.204, 0.9454], ["O", "4a", 0.0151, 0.1863, 0.4085], ["O", "4a", 0.0384, 0.2922, 0.6418], ["O", "4a", 0.0669, 0.0952, 0.1736], ["O", "4a", 0.1979, 0.027, 0.947], ["O", "4a", 0.2181, 0.4466, 0.4419], ["O", "4a", 0.3513, 0.1473, 0.6399], ["O", "4a", 0.3644, 0.3861, 0.1244], ["O", "4a", 0.4888, 0.1071, 0.3776]], "relaxed_in": "r²SCAN", "starting_structure": "a guess, made by putting other elements into another crystal's structure, and relaxing or resizing it with learned potentials", "slab": {"atoms": 156, "thickness_A": 27.2, "surface_cell": {"a": 5.17, "b": 13.24, "gamma": 90.0}}}, "ground_state": {"method": "r²SCAN", "program": "dft", "energy_above_hull_meV_per_atom": 36, "magnetic_order": "none"}, "notes_on_the_results": {"notes": ["As cut, the slab has an electric field inside, from a polar cut or from charge that passes between its sides, and it wasn't relaxed. Another termination of this face needn't have one. Such a field tilts a slab's levels, and makes its energy depend on its thickness. So its figures are unreliable, and none is given as a value."], "on_the_method": {"known_error": "None applies, since it gives no value."}}, "run_times": {"this_property": ["The learned potential PET-OMat, first guess at the structure, which DFT may not use (26 atoms): 16 s on 4 vCPUs (AMD EPYC).", "The learned potential PET-OMat, screening and relaxations of candidate slabs, 7 runs: from 11 s (at most 128 atoms) to 11 min (at most 128 atoms, 13 faces) on 16 vCPUs, summing to 32 min.", "r²SCAN single point, 20 runs: from 19 s (52 atoms, 24 k-points) to 15 min (130 atoms, 48 k-points, cell with vacuum) on 16 vCPUs (AMD EPYC), summing to 71 min.", "r²SCAN single point, 5 runs: from 20 s (26 atoms, 48 k-points) to 33 s (26 atoms, 54 k-points) on 4 vCPUs, summing to 2.1 min.", "r²SCAN relaxation in a fixed cell, 4 runs (cell with vacuum): from 35 s (52 atoms, 8 k-points, 10 steps) to 3.8 min (156 atoms, 4 k-points, 16 steps) on 16 vCPUs (AMD EPYC), summing to 7.2 min.", "r²SCAN single point with band energies, 2 runs (cell with vacuum): 68 s (78 atoms, 12 k-points, bands at 22 k-points) and 3.5 min (156 atoms, 6 k-points, bands at 14 k-points) on 16 vCPUs (AMD EPYC).", "r²SCAN single point with band energies, 2 runs (26 atoms, 24 k-points, bands at 1 k-point): 13 to 14 s each on 4 vCPUs (AMD EPYC).", "HSE06 single point with band energies (26 atoms, 24 k-points, bands at 3 k-points): 38 s on 16 vCPUs (AMD EPYC).", "HSE06 single point, 2 runs (cell with vacuum): 78 s (52 atoms, 6 k-points) and 2.9 min (104 atoms, 4 k-points) on 16 vCPUs (AMD EPYC).", "Together these used 32 vCPU-hours.", "These runs were for 6 cuts of its faces together."]}}